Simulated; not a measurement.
{"formula": "ScPt3Ga2", "space_group": "P6_3/mmc", "property": "electric field gradients and quadrupole couplings", "method": {"name": "r²SCAN", "program": "dft", "known_error": "In our tests on 74 crystals, 83 quadrupole couplings of various elements lay typically 10% from the measured ones, and within 25% four times in five, though small ones can be far off."}, "notes": ["Spin–orbit coupling is left out, which can move the gradients at and beside Pt. In our tests it moved some heavy elements' by next to nothing, and Bi's in Bi₂Se₃ by over half."], "caution": "Some of these results are doubtful; see the notes after them.", "values": {"sites": null}, "structure": {"cell": {"a": 4.312, "c": 11.936}, "sites": [["Sc", "2b", 0, 0, 0.25], ["Pt", "2a", 0, 0, 0], ["Pt", "4f", "1/3", "2/3", 0.13], ["Ga", "4f", "1/3", "2/3", 0.5897]], "relaxed_in": "r²SCAN", "starting_structure": "a guess, made by putting other elements into another crystal's structure, and relaxing or resizing it with learned potentials"}, "ground_state": {"method": "r²SCAN", "program": "dft", "energy_above_hull_meV_per_atom": 0, "magnetic_order": "none"}, "notes_on_the_results": {"notes": ["The gradients are for atoms at rest. Vzz is the tensor's principal value of largest size, in 10²¹ V/m², and η its asymmetry. A site's number counts its element's sites in the structure's order. None is given as a value, since a gradient at Pt didn't settle.", "The gradient at Pt1 didn't settle, since its Vzz of about +1.88 changes by 0.52 on a coarser mesh of k-points.", "At Pt2, Vzz = −3.83 along c (towards a neighbouring Ga) and η = 0. A coarser mesh of k-points changes it by 8%.", "By Löwdin's projections, Pt2's d orbitals hold 9.00 electrons, and dxy + dx²−y² − (dxz + dyz)/2 − dz² is −0.06, with z along the axis of Vzz. These counts move charge from anions to cations, so they compare only between sites with like neighbours, and to about 0.03 electron. A positive imbalance makes Vzz more positive, but uneven p orbitals, which aren't counted, often outweigh it.", "Vzz at other sites: Sc −1.96, Ga +6.61.", "At another element's site that isn't called unsure, a coarser mesh of k-points may change the gradient by up to a quarter, or by 0.04 × 10²¹ V/m² where it is small."]}, "run_times": {"this_property": ["r²SCAN single point with electric field gradients (12 atoms, 1,350 k-points, 800 eV cutoff): 33 s on 16 vCPUs (AMD EPYC).", "r²SCAN single point with electric field gradients (12 atoms, 720 k-points, 800 eV cutoff): 70 s on 4 vCPUs (AMD EPYC).", "r²SCAN single point (12 atoms, 720 k-points): 31 s on 4 vCPUs (AMD EPYC).", "Together these used 16 vCPU-minutes."]}}